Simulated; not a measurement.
{"series": "Paramagnetic pairs with Y on a site of Ge in quartz-type GeO₂, at the charge 0", "what_changes": "its partner (a small v is a vacancy)", "about": "These values are gathered from the members' own records, and the series may have further members that aren't given here. A pair of members is compared in the methods that have both. The methods disagree on it if two put it in opposite orders, each by more than any stated margin, and it's otherwise too close to tell if one is within that margin. Signs are counted likewise. A percentage is null where the mean size is within the margin. Agreement between methods doesn't show that they're right.", "quantities": [{"quantity": "the principal hyperfine coupling of ⁷³Ge, for the shell and along the axis where it's largest in HSE06, in MHz", "methods_and_checks": ["These are calculated by DFT in VASP, in HSE06, a dielectric-dependent PBE0, r²SCAN and PBEsol, all at HSE06's static structure, with no spin–orbit coupling. Even in the hybrids, a small isotropic part can be off by tens of per cent or more for that reason, as each record's tests on radicals show. Each cell has one k-point. For the same spin density a coupling goes as 1/S. Against measured couplings, HSE06's median error in size was 7% for nuclei other than transition-metal guests' own, which passed our check, and 39% for those, which missed it: d³ and d⁵ ions were too small, and the d⁷ and d⁸ ions of Co, Ni and Cu too large."], "members": [{"member": "N_O, S = 1", "HSE06": 22.5, "DD-PBE0": 23.4, "r²SCAN": 24.6, "PBEsol": 24.0}, {"member": "Si_Ge, S = 1/2", "note": "perhaps not the lowest state", "HSE06": 21.1, "DD-PBE0": 21.8, "r²SCAN": 20.9, "PBEsol": 19.0}, {"member": "v_O, S = 1/2", "note": "never the lowest charge", "HSE06": -745.0, "DD-PBE0": -766.0, "r²SCAN": -723.0, "PBEsol": -673.0}], "agreement": {"margin": 1.0, "all methods": {"on_each_member's_sign": {"agree": 3, "disagree": 0}, "on_each_pair's_order": {"agree": 3, "disagree": 0}}, "DD-PBE0 against HSE06": {"on_each_member's_sign": {"agree": 3, "disagree": 0}, "on_each_pair's_order": {"agree": 3, "disagree": 0}, "mean_difference": -6.47, "mean_absolute_difference_as_percent_of_the_mean_size": 2.9, "mean_absolute_difference_in_changes_between_members_as_percent_of_their_mean_size": 2.9}, "r²SCAN against HSE06": {"on_each_member's_sign": {"agree": 3, "disagree": 0}, "on_each_pair's_order": {"agree": 3, "disagree": 0}, "mean_difference": 7.97, "mean_absolute_difference_as_percent_of_the_mean_size": 3.1, "mean_absolute_difference_in_changes_between_members_as_percent_of_their_mean_size": 2.9}, "PBEsol against HSE06": {"on_each_member's_sign": {"agree": 3, "disagree": 0}, "on_each_pair's_order": {"agree": 3, "disagree": 0}, "mean_difference": 23.8, "mean_absolute_difference_as_percent_of_the_mean_size": 9.6, "mean_absolute_difference_in_changes_between_members_as_percent_of_their_mean_size": 9.7}}}, {"quantity": "the principal hyperfine coupling of ¹⁷O, for the shell and along the axis where it's largest in HSE06, in MHz", "methods_and_checks": ["These are calculated by DFT in VASP, in HSE06, a dielectric-dependent PBE0, r²SCAN and PBEsol, all at HSE06's static structure, with no spin–orbit coupling. Even in the hybrids, a small isotropic part can be off by tens of per cent or more for that reason, as each record's tests on radicals show. Each cell has one k-point. For the same spin density a coupling goes as 1/S. Against measured couplings, HSE06's median error in size was 7% for nuclei other than transition-metal guests' own, which passed our check, and 39% for those, which missed it: d³ and d⁵ ions were too small, and the d⁷ and d⁸ ions of Co, Ni and Cu too large."], "members": [{"member": "N_O, S = 1", "HSE06": -12.8, "DD-PBE0": -12.0, "r²SCAN": -15.9, "PBEsol": -16.7}, {"member": "Si_Ge, S = 1/2", "note": "perhaps not the lowest state", "HSE06": -314.0, "DD-PBE0": -327.0, "r²SCAN": -348.0, "PBEsol": -228.0}, {"member": "v_O, S = 1/2", "note": "never the lowest charge", "HSE06": -123.0, "DD-PBE0": -125.0, "r²SCAN": -129.0, "PBEsol": -120.0}], "agreement": {"margin": 1.0, "all methods": {"on_each_member's_sign": {"agree": 3, "disagree": 0}, "on_each_pair's_order": {"agree": 3, "disagree": 0}}, "DD-PBE0 against HSE06": {"on_each_member's_sign": {"agree": 3, "disagree": 0}, "on_each_pair's_order": {"agree": 3, "disagree": 0}, "mean_difference": -4.73, "mean_absolute_difference_as_percent_of_the_mean_size": 3.5, "mean_absolute_difference_in_changes_between_members_as_percent_of_their_mean_size": 4.6}, "r²SCAN against HSE06": {"on_each_member's_sign": {"agree": 3, "disagree": 0}, "on_each_pair's_order": {"agree": 3, "disagree": 0}, "mean_difference": -14.4, "mean_absolute_difference_as_percent_of_the_mean_size": 9.6, "mean_absolute_difference_in_changes_between_members_as_percent_of_their_mean_size": 10.3}, "PBEsol against HSE06": {"on_each_member's_sign": {"agree": 3, "disagree": 0}, "on_each_pair's_order": {"agree": 3, "disagree": 0}, "mean_difference": 28.4, "mean_absolute_difference_as_percent_of_the_mean_size": 20.7, "mean_absolute_difference_in_changes_between_members_as_percent_of_their_mean_size": 29.8}}}]}